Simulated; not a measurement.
{"material": "P6₃mc BeO(11-20) on Pnnm CaBr₂(110)", "family": "junctions of semiconductors and insulators", "design": {"substrate": "CaBr2", "film": "BeO", "fit": 1}, "method": "One abrupt interface between two stoichiometric slabs in vacuum, at 0 K, with the film strained to the substrate. Indices are on the axes of each space group's standard setting. Each crystal was relaxed beforehand in r²SCAN+rVV10 in VASP. The learned potential PET-MAD ranked its faces and endings, and with D3 chose the arrangement, and but for magnetic metals and some other magnets set the film's thinning and inner displacements and each slab's far face, which DFT holds as they are. r²SCAN+rVV10 in our DFT code (PAW, 480 eV, dipole correction) relaxed up to 6 Å on each side of the interface, and the same atoms of each slab alone, for up to three pairs of endings. The values are those of the pair with the highest work of separation less the cost of its two cuts, which is the potential's less what the bare slabs gain in DFT. Band edges are those of the unstrained bulk crystals in HSE06, plus any spin–orbit shift from r²SCAN in VASP, lined up by the atoms' potentials in each slab's middle, and followed to the interface along any field there.", "check_against_measurements": {"summary": "The valence offsets were compared with published measurements on 103 pairs, whatever face was measured, and the conduction offsets on 40, many of them derived from measured gaps. They were 0.91 and 0.93 eV off (root mean square). Half of the valence offsets were within 0.38 eV, but 19 missed by over 1 eV, and the worst by 3.9 eV. Sorted afterwards, those with a face that is said to be made neutral by a partly filled plane, or with a warning of a field, did no better than predicting no change, and those with a gap of over 6 eV were about 1.2 eV off. The work and the dipole are unchecked. About a fifth of the library was added after this comparison: most of its magnets, ordered alloys and semimetals, every crystal of over 24 atoms, and those with Pr, Nd or a noble gas.", "properties": {"valence offset": {"bar": "missed, with a mean error in a change of 0.92 eV, against a bar of 0.35 and 1.76 for predicting no change", "least_change_taken_as_resolved": "0.95 eV"}, "conduction offset": {"bar": "missed, with a mean error in a change of 0.70 eV, against a bar of 0.35 and 1.42 for predicting no change", "least_change_taken_as_resolved": "0.95 eV"}}}, "warnings": ["Nothing tests whether the two crystals would react, or whether this interface could be grown. Other faces, endings or oxygen contents can give very different values."], "substrate": {"formula": "CaBr2", "space_group": "Pnnm", "lattice_lengths_A": [6.596, 6.896, 4.333], "face": "(110)", "cells_in_the_ending": 1, "outer_planes_before_relaxing": "Br, Ca₂Br at 1.8 Å, Br at 2.1 Å", "hse06_gap_eV": 5.89, "r2scan_rvv10_gap_without_spin_orbit_coupling_eV": 5.06, "spin_orbit_coupling_included": true, "bare_ionisation_energy_eV": 8.13, "bare_electron_affinity_eV": 2.25}, "film": {"formula": "BeO", "space_group": "P6_3mc", "lattice_lengths_A": [2.689, 2.689, 4.366], "face": "(11-20)", "cells_in_the_ending": 1, "outer_planes_before_relaxing": "Be₂O₂, Be₂O₂ at 1.3 Å, Be₂O₂ at 2.7 Å", "note": "The lattice lengths are the unstrained crystal's, and the bare levels the strained film's.", "hse06_gap_eV": 9.59, "r2scan_rvv10_gap_without_spin_orbit_coupling_eV": 8.51, "spin_orbit_coupling_included": false, "bare_ionisation_energy_eV": 8.59, "bare_electron_affinity_eV": -1.0}, "fit": "2 cells of BeO(11-20) on 1 of CaBr₂(110), with [0001] along [001], in 41.3 Å² and 120 atoms; the film is strained by +2.5% and −0.8% in the plane and −0.3% along its normal", "values": {"valence_offset_eV": -0.46, "conduction_offset_eV": 3.25, "work_of_separation_J_per_m2": 0.25, "shortest_distance_across_A": 2.44, "interface_dipole_eV": -0.0, "alignment": "straddling (type I), with the lower conduction edge in CaBr₂ and the higher valence edge in CaBr₂"}, "standard_errors": {}, "definitions": {"valence_offset_eV": "The film's valence edge less the substrate's.", "conduction_offset_eV": "The film's conduction edge less the substrate's.", "work_of_separation_J_per_m2": "The energy to part the interface into two relaxed slabs, with the film still strained.", "shortest_distance_across_A": "The shortest distance between an atom of the substrate and one of the film.", "interface_dipole_eV": "How far joining raises the film's levels against the substrate's, from where a common vacuum level puts them."}, "search": ["the learned potential PET-MAD, with D3's dispersion, relaxed 32 placings, and has a work of separation of 0.30 J/m² for this one", "CaBr₂ ends, before relaxing and in one cell of its face, in Br, Ca₂Br at 1.8 Å, Br at 2.1 Å", "BeO ends, before relaxing and in one cell of its face, in Be₂O₂, Be₂O₂ at 1.3 Å, Be₂O₂ at 2.7 Å"], "other_endings": [], "bonding": "shortest distance across 2.44 Å (Be–Br, the film's atom first); contacts within 1.17 times their covalent radii and 0.7 Å of both atoms' shortest: Be–Br 2.4 per nm² at 2.44 Å", "structure": {"cell_A": [[4.333, 0.0, 0.0], [0.0, 9.543, 0.0], [0.0, 0.0, 48.0]], "symbols": "Br Br Ca Ca Br Br Br Br Ca Ca Br Br Br Br Ca Ca Br Br Br Br Ca Ca Br Br Be Be O O Be Be O O Be Be O O Be Be O O Be Be O O Be Be O O Be Be O O Be Be O O Be Be O O Be Be O O Be Be O O Be Be O O Be Be O O Be Be O O Be Be O O Be Be O O Be Be O O Be Be O O Be Be O O Be Be O O Be Be O O Be Be O O Be Be O O Be Be O O", "substrate_atoms": 24, "positions_from_the_learned_potential_A": [[4.33, 9.34, 6.89], [2.17, 5.94, 8.12], [0.0, 4.18, 8.86], [2.16, 8.95, 8.63], [2.17, 2.34, 9.18], [4.33, 8.63, 10.62], [4.33, 4.7, 11.61], [2.17, 1.47, 13.23], [0.0, 9.12, 13.48], [2.17, 4.35, 13.48], [2.17, 7.22, 13.72], [0.0, 4.19, 15.38], [0.0, 9.49, 16.34], [2.17, 6.45, 18.0], [0.0, 4.56, 18.24], [2.17, 9.33, 18.24], [2.17, 2.67, 18.49], [4.33, 9.05, 20.16], [4.32, 5.18, 21.02], [2.15, 1.77, 22.51], [4.32, 9.53, 23.01], [2.15, 4.77, 22.92], [2.17, 7.65, 23.62], [4.31, 4.01, 24.48], [3.71, 7.52, 40.93], [1.54, 3.98, 40.93], [2.2, 7.38, 41.11], [0.04, 4.12, 41.11], [3.81, 4.97, 39.87], [1.65, 6.53, 39.87], [2.17, 4.96, 39.84], [0.0, 6.54, 39.84], [3.81, 7.35, 38.46], [1.64, 4.15, 38.46], [2.17, 7.35, 38.48], [0.0, 4.15, 38.48], [3.81, 4.96, 37.15], [1.65, 6.54, 37.15], [2.17, 4.96, 37.15], [0.0, 6.54, 37.15], [3.81, 7.34, 35.81], [1.65, 4.16, 35.81], [2.17, 7.35, 35.81], [0.0, 4.15, 35.81], [3.81, 4.96, 34.47], [1.65, 6.54, 34.47], [2.17, 4.96, 34.47], [0.0, 6.54, 34.47], [3.81, 7.34, 33.13], [1.65, 4.16, 33.13], [2.17, 7.35, 33.13], [0.0, 4.15, 33.13], [3.81, 4.96, 31.79], [1.65, 6.54, 31.79], [2.17, 4.96, 31.79], [0.0, 6.54, 31.79], [3.81, 7.34, 30.46], [1.64, 4.16, 30.45], [2.17, 7.35, 30.46], [0.0, 4.15, 30.45], [3.81, 4.95, 29.12], [1.64, 6.54, 29.15], [2.17, 4.96, 29.12], [0.0, 6.53, 29.13], [3.81, 7.34, 27.75], [1.65, 4.17, 27.73], [2.17, 7.36, 27.78], [0.01, 4.15, 27.75], [3.75, 5.1, 26.54], [1.54, 6.39, 26.69], [2.21, 5.03, 26.5], [0.04, 6.54, 26.5], [3.71, 2.75, 40.93], [1.54, 8.75, 40.93], [2.2, 2.61, 41.11], [0.04, 8.89, 41.11], [3.81, 0.2, 39.87], [1.65, 1.76, 39.87], [2.17, 0.19, 39.84], [0.0, 1.77, 39.84], [3.81, 2.57, 38.46], [1.64, 8.93, 38.46], [2.17, 2.57, 38.48], [0.0, 8.92, 38.48], [3.81, 0.19, 37.15], [1.65, 1.77, 37.15], [2.17, 0.19, 37.15], [0.0, 1.76, 37.15], [3.81, 2.57, 35.81], [1.65, 8.93, 35.81], [2.17, 2.58, 35.81], [0.0, 8.92, 35.81], [3.81, 0.19, 34.47], [1.65, 1.77, 34.47], [2.17, 0.19, 34.47], [0.0, 1.76, 34.47], [3.81, 2.57, 33.13], [1.65, 8.93, 33.13], [2.17, 2.58, 33.13], [0.0, 8.92, 33.13], [3.81, 0.19, 31.79], [1.65, 1.77, 31.79], [2.17, 0.19, 31.79], [0.0, 1.76, 31.79], [3.81, 2.58, 30.46], [1.64, 8.93, 30.46], [2.17, 2.58, 30.46], [0.0, 8.92, 30.46], [3.81, 0.19, 29.16], [1.64, 1.78, 29.14], [2.17, 0.2, 29.12], [0.0, 1.77, 29.12], [3.82, 2.6, 27.73], [1.64, 8.9, 27.75], [2.17, 2.58, 27.75], [0.0, 8.91, 27.8], [3.69, 0.35, 26.75], [1.54, 1.58, 26.69], [2.2, 0.21, 26.47], [0.04, 1.68, 26.49]], "relaxed_positions_A": [[4.33, 9.34, 6.89], [2.17, 5.94, 8.12], [0.0, 4.18, 8.86], [2.16, 8.95, 8.63], [2.17, 2.34, 9.18], [4.33, 8.63, 10.62], [4.33, 4.7, 11.61], [2.17, 1.47, 13.23], [0.0, 9.12, 13.48], [2.17, 4.35, 13.48], [2.17, 7.22, 13.72], [0.0, 4.19, 15.38], [0.0, 9.49, 16.34], [2.17, 6.45, 18.0], [0.0, 4.56, 18.24], [2.17, 9.33, 18.24], [2.17, 2.67, 18.49], [4.33, 9.02, 20.14], [4.32, 5.17, 21.01], [2.15, 1.73, 22.49], [4.32, 9.48, 22.97], [2.15, 4.74, 22.89], [2.16, 7.62, 23.6], [4.32, 4.02, 24.47], [3.71, 7.53, 40.97], [1.54, 3.99, 40.97], [2.21, 7.39, 41.15], [0.04, 4.13, 41.15], [3.81, 4.98, 39.91], [1.65, 6.54, 39.91], [2.17, 4.97, 39.88], [0.01, 6.55, 39.88], [3.81, 7.36, 38.5], [1.64, 4.17, 38.5], [2.17, 7.36, 38.52], [0.0, 4.16, 38.52], [3.81, 4.97, 37.19], [1.65, 6.55, 37.19], [2.17, 4.98, 37.19], [0.0, 6.55, 37.19], [3.81, 7.35, 35.85], [1.65, 4.17, 35.85], [2.17, 7.36, 35.85], [0.0, 4.16, 35.85], [3.81, 4.97, 34.51], [1.65, 6.55, 34.51], [2.17, 4.98, 34.51], [0.0, 6.55, 34.51], [3.81, 7.35, 33.17], [1.65, 4.17, 33.17], [2.17, 7.36, 33.17], [0.0, 4.16, 33.17], [3.81, 4.97, 31.83], [1.65, 6.55, 31.83], [2.17, 4.98, 31.83], [0.0, 6.55, 31.83], [3.81, 7.35, 30.49], [1.65, 4.17, 30.49], [2.17, 7.36, 30.5], [0.0, 4.16, 30.49], [3.81, 4.96, 29.15], [1.64, 6.55, 29.18], [2.17, 4.97, 29.16], [0.0, 6.55, 29.16], [3.81, 7.35, 27.77], [1.65, 4.17, 27.75], [2.17, 7.37, 27.81], [0.01, 4.16, 27.78], [3.74, 5.12, 26.58], [1.54, 6.41, 26.7], [2.2, 5.05, 26.54], [0.04, 6.55, 26.52], [3.71, 2.76, 40.97], [1.54, 8.76, 40.97], [2.21, 2.62, 41.15], [0.04, 8.9, 41.15], [3.81, 0.21, 39.91], [1.65, 1.77, 39.91], [2.17, 0.2, 39.88], [0.01, 1.78, 39.88], [3.81, 2.58, 38.5], [1.64, 8.94, 38.5], [2.17, 2.59, 38.52], [0.0, 8.94, 38.52], [3.81, 0.2, 37.19], [1.65, 1.78, 37.19], [2.17, 0.2, 37.19], [0.0, 1.78, 37.19], [3.81, 2.58, 35.85], [1.65, 8.94, 35.85], [2.17, 2.59, 35.85], [0.0, 8.93, 35.85], [3.81, 0.2, 34.51], [1.65, 1.78, 34.51], [2.17, 0.2, 34.51], [0.0, 1.78, 34.51], [3.81, 2.58, 33.17], [1.65, 8.94, 33.17], [2.17, 2.59, 33.17], [0.0, 8.93, 33.17], [3.81, 0.2, 31.83], [1.65, 1.78, 31.83], [2.17, 0.2, 31.83], [0.0, 1.78, 31.83], [3.82, 2.59, 30.49], [1.65, 8.94, 30.49], [2.17, 2.59, 30.49], [0.0, 8.93, 30.5], [3.81, 0.2, 29.19], [1.65, 1.79, 29.17], [2.17, 0.21, 29.16], [0.0, 1.78, 29.16], [3.82, 2.61, 27.75], [1.64, 8.92, 27.78], [2.17, 2.59, 27.78], [0.0, 8.93, 27.82], [3.69, 0.35, 26.76], [1.54, 1.6, 26.7], [2.2, 0.22, 26.51], [0.04, 1.7, 26.53]], "largest_force_eV_per_A": 0.031}, "run_times": ["structure search with the learned potential PET-MAD and D3 (120 atoms): 384 s on 16 vCPUs (AMD EPYC).", "r²SCAN+rVV10 potentials and edges of a bulk crystal in our DFT code, 2 runs (4 to 6 atoms): 3 to 4 s each on 16 vCPUs (AMD EPYC).", "HSE06 band edges of a bulk crystal in our DFT code, 2 runs (4 to 6 atoms): 4 to 7 s each on 16 vCPUs (AMD EPYC).", "r²SCAN+rVV10 relaxation of a slab in our DFT code, 3 runs (24 to 120 atoms): 27 to 96 s each on 16 vCPUs (AMD EPYC, Intel Xeon).", "r²SCAN+rVV10 single point of a slab in our DFT code, 3 runs (24 to 120 atoms): 8 to 167 s each on 16 vCPUs (AMD EPYC)."]}